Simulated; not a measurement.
{"formula": "Ba2ZnF6", "space_group": "Cmce", "property": "Bader charges", "method": {"name": "r²SCAN, with Bader's analysis of the density", "program": "our DFT code", "known_error": "In our tests on over 100 crystals, our DFT code's and VASP's mean charges of an element differed by 0.01 e in the median, and by about 0.3 e at most, in perchlorates, where our DFT code's match a calculation with all the electrons."}, "notes": ["A Bader charge is not an oxidation state: in a salt it's usually smaller, and in an alloy it also counts how the atoms share the space.", "Our own script averages the atoms' charges, and gives any maximum of the density on a bond between two like atoms of a non-metal or metalloid to those atoms.", "The remaining notes are on the crystal's structure and ground state.", "The gap of a halide in r²SCAN is typically 25 to 35% too narrow, by our tests."], "structure": {"cell": {"a": 16.207, "b": 5.787, "c": 5.787}, "sites": [["Ba", "8d", 0.3491, 0, 0], ["Zn", "4a", 0, 0, 0], ["F", "8d", 0.1192, 0, 0], ["F", "8e", 0.25, 0.2483, 0.25], ["F", "8f", 0, 0.1968, 0.6968]], "relaxed_in": "r²SCAN", "starting_structure": "a guess, made by putting other elements into another crystal's structure, and relaxing or resizing it with learned potentials"}, "values": {"mean_charges_e": {"Ba": 1.72, "Zn": 1.49, "F": -0.82}, "mean_basin_volumes_Å3": {"Ba": 22.9, "Zn": 8.5, "F": 13.6}}, "ground_state": {"method": "r²SCAN", "program": "our DFT code", "energy_above_hull_meV_per_atom": 0, "magnetic_order": "none"}, "run_times": {"this_property": ["Our DFT code, r²SCAN single point with Bader charges (18 atoms, 160 k-points): 24 s on 4 vCPUs (AMD EPYC)."]}}